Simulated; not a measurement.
{"series": "Wet etching by HO₂⁻, as an oxidant, with 3 further water molecules: MH₂(OH)–M′H₃", "what_changes": "the elements M and M′", "about": "These values are gathered from the members' own records, and the series may have further members that aren't given here. A pair of members is compared in the methods that have both. The methods disagree on it if two put it in opposite orders, each by more than any stated margin, and it's otherwise too close to tell if one is within that margin. Signs are counted likewise. A percentage is null where the mean size is within the margin. Agreement between methods doesn't show that they're right.", "quantities": [{"quantity": "the free-energy barrier at 25 °C, in kJ/mol, as the largest rise from the separate reactants, their complex or an intermediate", "methods_and_checks": ["Each cluster is a free molecule, whose name gives the bond that breaks after a dash, or as atoms 1 and 2 of its SMILES, and one step's rate isn't a film's etch rate. The functionals' values are def2-TZVPD single points by PySCF 2.15.1, in SMD water unless another continuum is named, on B3LYP-D4's structures, which a learned potential proposed, and with B3LYP-D4's vibrations. Any CCSD(T) is Psi4 1.11's DLPNO, with MP2's correction to the basis limit and ωB97M-V's solvation. The separate reactants are the cluster alone, and the etchant with its waters, each at 1 mol/L but for water, which is pure. Every method's barrier is along the path whose top is the lowest found by ωB97M-V, though it may start from a minimum beside that path, and every method's highest free energy is on that same path, which needn't be the lowest by the other methods. These calculations missed their check against measurements. ωB97M-V's barriers are 13 kJ/mol (17%) off on average for molecules in water, and order 49 of 53 clearly different pairs rightly, but its differences are about as far off as the measured ones are large. Against films' etch rates it's 27 kJ/mol (30%) off for Si, Ge and their compounds, and 44 (54%) too low for metals' oxides. It orders only 24 of 35 clear pairs of films rightly, and wrongly makes nitride faster than silica in dilute HF, and Ge slower than Si in H₂O₂.", "In our oxidations by peroxides, ωB97M-V is on average 14 kJ/mol (about 12% of the barrier) above CCSD(T) at 100 highest saddles whose O–O is over 1.7 Å, by up to 49, but on average level with it at 292 shorter ones. So a barrier with a long O–O is probably too high, and its choice between two mechanisms with unlike O–O lengths is unreliable.", "The products' complex is the lowest oxidised form that was found, which may lie further steps beyond the last saddle."], "members": [{"member": "SiH₂(OH)–SiH₃", "note": "Oxidation in several steps.", "ωB97M-V": 31.4, "PBE0-D3(BJ)": 33.9, "r²SCAN-D4": 30.0, "LC-ωPBE-D3(BJ)": 57.1, "CCSD(T)": 33.8, "ωB97M-V in C-PCM": 24.5}, {"member": "SiH₂(OH)–GeH₃", "note": "Oxidation in several steps.", "ωB97M-V": 34.2, "PBE0-D3(BJ)": 40.9, "r²SCAN-D4": 37.4, "LC-ωPBE-D3(BJ)": 55.3, "CCSD(T)": 38.7, "ωB97M-V in C-PCM": 31.1}, {"member": "GeH₂(OH)–SiH₃", "note": "Oxidation in several steps.", "ωB97M-V": 47.0, "PBE0-D3(BJ)": 41.6, "r²SCAN-D4": 32.2, "LC-ωPBE-D3(BJ)": 74.4, "CCSD(T)": 50.6, "ωB97M-V in C-PCM": 35.3}, {"member": "GeH₂(OH)–GeH₃", "note": "Oxidation in one step.", "ωB97M-V": 99.4, "PBE0-D3(BJ)": 84.7, "r²SCAN-D4": 52.3, "LC-ωPBE-D3(BJ)": 127.6, "ωB97M-V in C-PCM": 82.0}, {"member": "GeH₂(OH)–SnH₃", "note": "Oxidation in one step.", "ωB97M-V": 81.6, "PBE0-D3(BJ)": 68.0, "r²SCAN-D4": 38.4, "LC-ωPBE-D3(BJ)": 108.0, "ωB97M-V in C-PCM": 60.7}], "agreement": {"margin": 4.0, "all methods": {"on_each_member's_sign": {"agree": 5, "disagree": 0}, "on_each_pair's_order": {"agree": 6, "disagree": 1, "too_close_to_tell": 3}}, "PBE0-D3(BJ) against ωB97M-V": {"on_each_member's_sign": {"agree": 5, "disagree": 0}, "on_each_pair's_order": {"agree": 8, "disagree": 0, "too_close_to_tell": 2}, "mean_difference": -4.9, "mean_absolute_difference_as_percent_of_the_mean_size": 14.6, "mean_absolute_difference_in_changes_between_members_as_percent_of_their_mean_size": 32.1}, "r²SCAN-D4 against ωB97M-V": {"on_each_member's_sign": {"agree": 5, "disagree": 0}, "on_each_pair's_order": {"agree": 6, "disagree": 1, "too_close_to_tell": 3}, "mean_difference": -20.7, "mean_absolute_difference_as_percent_of_the_mean_size": 37.4, "mean_absolute_difference_in_changes_between_members_as_percent_of_their_mean_size": 77.6}, "LC-ωPBE-D3(BJ) against ωB97M-V": {"on_each_member's_sign": {"agree": 5, "disagree": 0}, "on_each_pair's_order": {"agree": 9, "disagree": 0, "too_close_to_tell": 1}, "mean_difference": 25.8, "mean_absolute_difference_as_percent_of_the_mean_size": 43.9, "mean_absolute_difference_in_changes_between_members_as_percent_of_their_mean_size": 8.7}, "ωB97M-V in C-PCM against ωB97M-V": {"on_each_member's_sign": {"agree": 5, "disagree": 0}, "on_each_pair's_order": {"agree": 9, "disagree": 0, "too_close_to_tell": 1}, "mean_difference": -12.0, "mean_absolute_difference_as_percent_of_the_mean_size": 20.4, "mean_absolute_difference_in_changes_between_members_as_percent_of_their_mean_size": 25.1}, "CCSD(T) against ωB97M-V": {"on_each_member's_sign": {"agree": 3, "disagree": 0}, "on_each_pair's_order": {"agree": 2, "disagree": 0, "too_close_to_tell": 1}, "mean_difference": 3.5, "mean_absolute_difference_as_percent_of_the_mean_size": 9.3, "mean_absolute_difference_in_changes_between_members_as_percent_of_their_mean_size": 13.5}}}, {"quantity": "the path's highest free energy above the separate reactants at 25 °C, in kJ/mol", "methods_and_checks": ["Each cluster is a free molecule, whose name gives the bond that breaks after a dash, or as atoms 1 and 2 of its SMILES, and one step's rate isn't a film's etch rate. The functionals' values are def2-TZVPD single points by PySCF 2.15.1, in SMD water unless another continuum is named, on B3LYP-D4's structures, which a learned potential proposed, and with B3LYP-D4's vibrations. Any CCSD(T) is Psi4 1.11's DLPNO, with MP2's correction to the basis limit and ωB97M-V's solvation. The separate reactants are the cluster alone, and the etchant with its waters, each at 1 mol/L but for water, which is pure. Every method's barrier is along the path whose top is the lowest found by ωB97M-V, though it may start from a minimum beside that path, and every method's highest free energy is on that same path, which needn't be the lowest by the other methods. These calculations missed their check against measurements. ωB97M-V's barriers are 13 kJ/mol (17%) off on average for molecules in water, and order 49 of 53 clearly different pairs rightly, but its differences are about as far off as the measured ones are large. Against films' etch rates it's 27 kJ/mol (30%) off for Si, Ge and their compounds, and 44 (54%) too low for metals' oxides. It orders only 24 of 35 clear pairs of films rightly, and wrongly makes nitride faster than silica in dilute HF, and Ge slower than Si in H₂O₂.", "In our oxidations by peroxides, ωB97M-V is on average 14 kJ/mol (about 12% of the barrier) above CCSD(T) at 100 highest saddles whose O–O is over 1.7 Å, by up to 49, but on average level with it at 292 shorter ones. So a barrier with a long O–O is probably too high, and its choice between two mechanisms with unlike O–O lengths is unreliable.", "The products' complex is the lowest oxidised form that was found, which may lie further steps beyond the last saddle."], "members": [{"member": "SiH₂(OH)–SiH₃", "ωB97M-V": 31.4, "PBE0-D3(BJ)": 32.0, "r²SCAN-D4": 25.8, "LC-ωPBE-D3(BJ)": 57.1, "CCSD(T)": 33.8, "ωB97M-V in C-PCM": 22.6}, {"member": "SiH₂(OH)–GeH₃", "ωB97M-V": 34.2, "PBE0-D3(BJ)": 36.8, "r²SCAN-D4": 31.3, "LC-ωPBE-D3(BJ)": 55.3, "CCSD(T)": 38.7, "ωB97M-V in C-PCM": 27.2}, {"member": "GeH₂(OH)–SiH₃", "ωB97M-V": 47.0, "PBE0-D3(BJ)": 41.6, "r²SCAN-D4": 32.2, "LC-ωPBE-D3(BJ)": 74.4, "CCSD(T)": 50.6, "ωB97M-V in C-PCM": 35.3}, {"member": "GeH₂(OH)–GeH₃", "ωB97M-V": 99.4, "PBE0-D3(BJ)": 84.7, "r²SCAN-D4": 52.3, "LC-ωPBE-D3(BJ)": 127.6, "ωB97M-V in C-PCM": 82.0}, {"member": "GeH₂(OH)–SnH₃", "ωB97M-V": 81.6, "PBE0-D3(BJ)": 68.0, "r²SCAN-D4": 38.4, "LC-ωPBE-D3(BJ)": 108.0, "ωB97M-V in C-PCM": 60.7}], "agreement": {"margin": 4.0, "all methods": {"on_each_member's_sign": {"agree": 5, "disagree": 0}, "on_each_pair's_order": {"agree": 8, "disagree": 0, "too_close_to_tell": 2}}, "PBE0-D3(BJ) against ωB97M-V": {"on_each_member's_sign": {"agree": 5, "disagree": 0}, "on_each_pair's_order": {"agree": 9, "disagree": 0, "too_close_to_tell": 1}, "mean_difference": -6.1, "mean_absolute_difference_as_percent_of_the_mean_size": 12.6, "mean_absolute_difference_in_changes_between_members_as_percent_of_their_mean_size": 26.6}, "r²SCAN-D4 against ωB97M-V": {"on_each_member's_sign": {"agree": 5, "disagree": 0}, "on_each_pair's_order": {"agree": 8, "disagree": 0, "too_close_to_tell": 2}, "mean_difference": -22.7, "mean_absolute_difference_as_percent_of_the_mean_size": 38.7, "mean_absolute_difference_in_changes_between_members_as_percent_of_their_mean_size": 68.7}, "LC-ωPBE-D3(BJ) against ωB97M-V": {"on_each_member's_sign": {"agree": 5, "disagree": 0}, "on_each_pair's_order": {"agree": 9, "disagree": 0, "too_close_to_tell": 1}, "mean_difference": 25.8, "mean_absolute_difference_as_percent_of_the_mean_size": 43.9, "mean_absolute_difference_in_changes_between_members_as_percent_of_their_mean_size": 8.7}, "ωB97M-V in C-PCM against ωB97M-V": {"on_each_member's_sign": {"agree": 5, "disagree": 0}, "on_each_pair's_order": {"agree": 9, "disagree": 0, "too_close_to_tell": 1}, "mean_difference": -13.2, "mean_absolute_difference_as_percent_of_the_mean_size": 22.4, "mean_absolute_difference_in_changes_between_members_as_percent_of_their_mean_size": 19.8}, "CCSD(T) against ωB97M-V": {"on_each_member's_sign": {"agree": 3, "disagree": 0}, "on_each_pair's_order": {"agree": 2, "disagree": 0, "too_close_to_tell": 1}, "mean_difference": 3.5, "mean_absolute_difference_as_percent_of_the_mean_size": 9.3, "mean_absolute_difference_in_changes_between_members_as_percent_of_their_mean_size": 13.5}}}]}